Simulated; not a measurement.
{"formula": "Sc6Ni7Zn16", "space_group": "Fm-3m", "property": "plasma frequency and Fermi velocity", "method": {"name": "r²SCAN", "program": "The DFT code and BoltzTraP2 26.3.1", "known_error": "In our tests on 28 metals, its plasma frequencies missed the measured ones by 13% in the median and were mostly too high, most of all in the magnets Fe and FeSn, at 1.7 and 2.6 times the measured."}, "notes": ["BoltzTraP2 interpolated the bands from 328 irreducible k-points. The sums over the Fermi surface are at 300 K, without spin–orbit coupling. The plasma frequency is Drude's, unscreened. All electrons are taken to have one mean free path λ, which isn't calculated. Correlations that make electrons heavier are left out."], "structure": {"cell": {"a": 11.902}, "sites": [["Sc", "24e", 0.2919, 0, 0], ["Ni", "4a", 0, 0, 0], ["Ni", "24d", 0, 0.25, 0.25], ["Zn", "32f", 0.1196, 0.1196, 0.1196], ["Zn", "32f", 0.3324, 0.3324, 0.3324]], "relaxed_in": "r²SCAN", "starting_structure": "a guess, made by putting other elements into another crystal's structure, and relaxing or resizing it with learned potentials"}, "values": {"plasma_frequency_eV": 2.83, "rms_fermi_velocity_1e5_m_per_s": 2.87, "resistivity_times_mean_free_path_1e-16_ohm_m2": 19.4}, "ground_state": {"method": "r²SCAN", "program": "dft", "energy_above_hull_meV_per_atom": 5, "magnetic_order": "none"}, "notes_on_the_results": {"notes": ["On their own k-mesh, these sums have 0.54 states per eV and atom at the Fermi level."]}, "run_times": {"this_property": ["r²SCAN single point with band energies, 9 runs (29 atoms, 5×5×5 k-mesh): from 20 s (bands at 16 k-points) to 2.9 min (bands at 320 k-points) on 16 vCPUs (Intel Xeon), summing to 14 min.", "BoltzTraP2, band interpolation and Boltzmann transport, 5 runs (29 atoms): from 3 s (11 bands, 56 irreducible k-points) to 9 s (12 bands, 328 irreducible k-points) on 4 vCPUs (AMD EPYC), summing to 25 s.", "Together these used 3.6 vCPU-hours."]}}